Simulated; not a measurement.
{"formula": "Ti3Sb2", "space_group": "Pnma", "property": "Bader charges", "method": {"name": "r²SCAN, with Bader's analysis of the density", "program": "our DFT code", "known_error": "In our tests on over 100 crystals, our DFT code's and VASP's mean charges of an element differed by 0.01 e in the median, and by about 0.3 e at most, in perchlorates, where our DFT code's match a calculation with all the electrons."}, "notes": ["Sites are numbered by element in the order of the structure's list, and are given only where an element's atoms differ by 0.05 e or more.", "A Bader charge is not an oxidation state: in a salt it's usually smaller, and in an alloy it also counts how the atoms share the space.", "Our own script averages the atoms' charges, and gives any maximum of the density on a bond between two like atoms of a non-metal or metalloid to those atoms.", "Electrons between the atoms, as in an electride, count as an atom's unless the density has a maximum there.", "The values leave out spin–orbit coupling.", "The remaining notes are on the crystal's structure and ground state.", "r²SCAN can give a metal moments that are too large, or that the real one lacks, and can choose the wrong order."], "values": {"mean_charges_e": {"Ti": 1.05, "Sb": -1.57}, "charges_of_unlike_sites_e": {"Ti1": 1.15, "Ti2": 1.02, "Ti3": 0.97, "Sb1": -1.64, "Sb2": -1.49}, "mean_basin_volumes_Å3": {"Ti": 13.1, "Sb": 30.5}}, "structure": {"cell": {"a": 10.712, "b": 3.841, "c": 9.757}, "sites": [["Ti", "4c", 0.0414, 0.25, 0.1189], ["Ti", "4c", 0.2116, 0.25, 0.7856], ["Ti", "4c", 0.3632, 0.25, 0.0876], ["Sb", "4c", 0.3045, 0.25, 0.4948], ["Sb", "4c", 0.4669, 0.25, 0.8258]], "relaxed_in": "r²SCAN", "starting_structure": "a guess, made by putting other elements into a known structure and scaling its cell"}, "ground_state": {"method": "r²SCAN", "program": "our DFT code", "energy_above_hull_meV_per_atom": 28, "magnetic_order": "antiferromagnetic"}, "run_times": {"this_property": ["Our DFT code, r²SCAN single point with Bader charges (20 atoms, 240 k-points, spin-polarised): 3.7 min on 16 vCPUs (Intel Xeon)."]}}